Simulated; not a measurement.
{"series": "Adsorption of single atoms on TiN(111), with a full layer of NH in the places of the next N, beyond DFT", "what_changes": "the element", "about": "These values are gathered from the members' own records, and the series may have further members that aren't given here. A pair of members is compared in the methods that have both. The methods disagree on it if two put it in opposite orders, each by more than any stated margin, and it's otherwise too close to tell if one is within that margin. Signs are counted likewise. A percentage is null where the mean size is within the margin. Agreement between methods doesn't show that they're right.", "quantities": [{"quantity": "adsorption energy, in eV", "methods_and_checks": ["Plane-wave PAW DFT, with one adsorbate in a periodic slab's cell. A learned potential proposed the poses, r²SCAN+rVV10 relaxed the best, and the other functionals took its lowest structure, which they relaxed again on metals and left as it was elsewhere, so another form may be lower in them. Each value is for the lowest structure found in which the adsorbate stays whole, counted from the clean slab and the free adsorbate, and is negative for binding. A member that reacted in every start, or in effect in its lowest structure, is missing. Reactions weren't searched for and no barrier was calculated, so a member with no remark on a lower product may be only metastable too. Members can also differ in their cell, as each one's coverage shows, and unlike surfaces in their slab's thickness and in how fully they're ended. The methods beyond DFT are single points on r²SCAN+rVV10's structures. The RPA takes the whole slab and PBEsol's orbitals, and rSE adds renormalised single excitations. A CCSD(T)-corrected value is RPA+rSE's on the slab, or failing that r²SCAN+rVV10's, plus CCSD(T)'s difference from it on a capped cluster."], "members": [{"member": "H", "note": "1.1 per nm²; H bonded to the surface's N at 1.02 Å; in r²SCAN+rVV10 its class is unchecked against measurements; in RPA its class is unchecked against measurements", "RPA": -2.2, "r²SCAN+rVV10": -2.1, "rev-vdW-DF2": -2.25, "vdW-DF2": -2.01, "RPBE": -1.98}, {"member": "N", "note": "1.1 per nm²; N bonded to the surface's Ti at 1.99 Å, with 2 Ti–N bonds of the slab opened; in r²SCAN+rVV10 its class is unchecked against measurements; in RPA its class is unchecked against measurements", "RPA": -3.06, "r²SCAN+rVV10": -3.37, "rev-vdW-DF2": -3.77, "vdW-DF2": -3.47, "RPBE": -3.35}, {"member": "O", "note": "1.1 per nm²; O bonded to the surface's Ti at 1.64 Å, with 3 Ti–N bonds of the slab opened; in r²SCAN+rVV10 its class is unchecked against measurements; in RPA its class is unchecked against measurements", "RPA": -4.37, "r²SCAN+rVV10": -5.1, "rev-vdW-DF2": -5.11, "vdW-DF2": -5.72, "RPBE": -5.08}, {"member": "F", "note": "1.1 per nm²; F bonded to the surface's Ti at 1.78 Å, with 3 Ti–N bonds of the slab opened; in r²SCAN+rVV10 its class is unchecked against measurements; in RPA its class is unchecked against measurements", "RPA": -3.58, "r²SCAN+rVV10": -4.37, "rev-vdW-DF2": -4.38, "vdW-DF2": -4.91, "RPBE": -4.34}, {"member": "Cl", "note": "1.1 per nm²; hydrogen-bonded; in r²SCAN+rVV10 its class is unchecked against measurements; in RPA its class is unchecked against measurements", "RPA": -2.31, "r²SCAN+rVV10": -3.0, "rev-vdW-DF2": -2.9, "vdW-DF2": -2.63}], "agreement": {"margin": 0.05, "all methods": {"on_each_member's_sign": {"agree": 5, "disagree": 0}, "on_each_pair's_order": {"agree": 10, "disagree": 0}}, "r²SCAN+rVV10 against RPA": {"on_each_member's_sign": {"agree": 5, "disagree": 0}, "on_each_pair's_order": {"agree": 10, "disagree": 0}, "mean_difference": -0.484, "mean_absolute_difference_as_percent_of_the_mean_size": 16.9, "mean_absolute_difference_in_changes_between_members_as_percent_of_their_mean_size": 39.2}, "rev-vdW-DF2 against RPA": {"on_each_member's_sign": {"agree": 5, "disagree": 0}, "on_each_pair's_order": {"agree": 10, "disagree": 0}, "mean_difference": -0.578, "mean_absolute_difference_as_percent_of_the_mean_size": 18.6, "mean_absolute_difference_in_changes_between_members_as_percent_of_their_mean_size": 29.4}, "vdW-DF2 against RPA": {"on_each_member's_sign": {"agree": 5, "disagree": 0}, "on_each_pair's_order": {"agree": 10, "disagree": 0}, "mean_difference": -0.644, "mean_absolute_difference_as_percent_of_the_mean_size": 23.2, "mean_absolute_difference_in_changes_between_members_as_percent_of_their_mean_size": 72.9}, "RPBE against RPA": {"on_each_member's_sign": {"agree": 4, "disagree": 0}, "on_each_pair's_order": {"agree": 6, "disagree": 0}, "mean_difference": -0.385, "mean_absolute_difference_as_percent_of_the_mean_size": 15.0, "mean_absolute_difference_in_changes_between_members_as_percent_of_their_mean_size": 47.8}}}]}